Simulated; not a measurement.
{"formula": "ZrV4Mo5", "space_group": "P4/mmm", "property": "orbital make-up of the electronic states", "method": {"name": "r²SCAN, with Löwdin's projections of the states", "program": "our DFT code", "known_error": "In our tests on 61 crystals, our DFT code and VASP agreed within 0.05 eV on a centre and 1 point on a share nine times in ten, but another choice of orbitals often changes a share by 10 to 60% of itself, and typically moves a centre by 0.1 eV, or by 0.3 for an early metal's d and 0.7 for a metal's p."}, "notes": ["Our DFT code projects the states on free atoms' orbitals, made orthogonal by Löwdin's method, and our own script averages over energy, so counts and shares are approximate.", "A shell's centre is the mean energy of the middle 80% of its filled states, over all its element's atoms, and its marks are the means around their 10% and 90% points. Its count includes its share of the bonds, so a formally empty shell has one too.", "Energies are from the Fermi level, and states are counted down to −17 eV. A shell may have gaps between its marks, so its centre is a mean and needn't be a level. Weight in a distant band can pull a mark far out, and the centre too.", "Densities of states are of both spins, and are converged to about 5%, except beside narrow peaks and in dips. Those at the Fermi level are averaged over about 0.1 eV, so beside a steep edge they take in its tail.", "The rest of the states lies in shells that aren't named, such as most elements' outer s, or in no orbital, as between the atoms. Most metals' empty p shells aren't projected on, so their neighbours' counts and shares take in part of that weight."], "structure": {"cell": {"a": 3.094, "c": 15.793}, "sites": [["Zr", "1a", 0, 0, 0], ["V", "2g", 0, 0, 0.2102], ["V", "2g", 0, 0, 0.4041], ["Mo", "1d", 0.5, 0.5, 0.5], ["Mo", "2h", 0.5, 0.5, 0.1181], ["Mo", "2h", 0.5, 0.5, 0.3082]], "relaxed_in": "r²SCAN", "starting_structure": "a guess, made by putting other elements into a known structure and scaling its cell"}, "values": {"filled_shells": {"Zr 4d": {"electrons_per_atom": 3.1, "centre_eV": -1.86, "lower_mark_eV": -3.6, "upper_mark_eV": -0.3}, "V 3d": {"electrons_per_atom": 3.9, "centre_eV": -1.58, "lower_mark_eV": -3.4, "upper_mark_eV": -0.3}, "Mo 4d": {"electrons_per_atom": 5.4, "centre_eV": -2.04, "lower_mark_eV": -3.7, "upper_mark_eV": -0.5}}, "states_at_the_fermi_level_per_eV_per_atom": 0.86, "mean_states_per_eV_per_atom_in_ranges_from_the_fermi_level": {"−1.5 to 0 eV": 1.38, "−0.3 to 0 eV": 1.17, "0 to 0.3 eV": 0.68, "0 to 1.5 eV": 0.61}, "shares_at_the_fermi_level_percent": {"Mo 4d": 42, "V 3d": 34, "Zr 4d": 8, "the rest": 17}, "states_at_the_fermi_level_per_eV_per_atom_of_its_element": {"Zr 4d": 0.67, "V 3d": 0.72, "Mo 4d": 0.71}}, "ground_state": {"method": "r²SCAN", "program": "our DFT code", "energy_above_hull_meV_per_atom": 81, "magnetic_order": "none"}, "notes_on_the_results": {"notes": ["Within 1.5 eV of the Fermi level the density of states, per eV and atom and averaged over about 0.1 eV, is highest (1.69) at −0.45 eV. Within 1.5 eV of the Fermi level it is lowest (0.38) at +0.65 eV."]}, "run_times": {"this_property": ["Our DFT code, r²SCAN single point with density of states (10 atoms, 363 k-points, 2,205-point k-mesh for the density of states): 16 s on 16 vCPUs (AMD EPYC)."]}}